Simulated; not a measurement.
{"reaction": "In(CH3)3 + (CH3)2NNH2 → In(CH3N(CH3)NH)(CH3)2 + CH4", "what": "Protolysis in the gas: the CH3N(CH3)NH of (CH3)2NNH2 takes the place of CH3 on In, and that leaves with its H.", "about": "One reaction of two uncharged molecules in the gas. The first is a precursor for atomic layer or chemical vapour deposition, a fragment of one or the product of its earlier exchanges, and the other a co-reactant, etchant, by-product or radical that it may meet. Such reactions run where doses overlap, and are only analogues of those on a surface. The reaction was listed by rule, so the same pair may react faster in another way, and its molecules may never have been made. Each is taken as a monomer, though some, such as BH3 and many of Al's, dimerise. Formulas show which atoms are joined, and no multiple bonds.", "method": {"program": "PySCF 2.15.1, in Gaussian basis sets with density fitting. Elements beyond Kr have scalar-relativistic core potentials, and lighter ones no relativity.", "search": "The learned potential OrbMol-v2 searched each molecule's shapes, conformers and spins. It sought the path from random guesses with the bonds half made, and by drawing the free molecules together, and followed each saddle down on both sides. Isomers of one complex are taken to interconvert freely.", "structures": "The lowest few forms of each molecule and the lowest path's saddles were relaxed in ωB97X-D3(BJ), in def2-TZVP with def2-SVP on C and H. So were that path's intermediates, and the reactants' complex and the deepest one where the potential binds them by over 34 kJ/mol, in one whole spin. That functional also gave the harmonic vibrations (by finite differences), the dipoles, the Mayer bond orders and the Hirshfeld charges, whose free atoms are spherical, spin-restricted Hartree–Fock ones.", "energies": "Single points on those structures in def2-TZVPD, with no counterpoise correction. ωB97M-V is the main method, and each molecule has the spin that is lowest in it. Open shells are unrestricted, and so is a singlet saddle, pair's complex or molecule with a partly filled d shell, where ωB97X-D3(BJ) finds that lower. Those states were tested for stability only in that functional, from which the others start. The d⁰ molecules of Cr, Ru and Os were tested too, unless a doubt says otherwise, but are taken as open shells only where all four functionals prefer that by 8 kJ/mol or more, since exact exchange favours it. Other singlet molecules are restricted and untested. r²SCAN has no exact exchange, and usually puts barriers too low. Spin–orbit coupling is left out, but for the levels of free O, OH and halogen atoms, which are from separate first-order PBE0 runs in our DFT code.", "CCSD(T)": "On restricted Hartree–Fock orbitals with a frozen core, in def2-TZVPP, plus MP2's change on going to def2-QZVPP. It isn't extrapolated to a complete basis. Transition metals' outer s and p shells, and the d shells of Ga to Br and In to I, are correlated in these valence bases with no counterpoise correction, which overbinds their saddles and complexes (by up to 26 kJ/mol, or 39%, in a few tests in MP2).", "thermal_terms": "Ideal gases at 1 bar, of rigid rotors with unscaled harmonic vibrations, each in one conformer. The entropy of modes under about 100 cm⁻¹ is damped by Grimme's formula. All the methods share these terms.", "rates": "Transition-state theory from the free reactants over each saddle, with Eckart's tunnelling. That is in series with their meeting, as hard spheres 5 Å across, and with the products' parting, by detailed balance with such a meeting (or for a single product, with its falling apart at kT/h). They're forward rates, in the limit of high pressure, with any complex in a steady state. An error of 10 kJ/mol changes one eightfold at 300 °C. The shared entropies' error can be tenfold too, and isn't in the spread."}, "known_errors": ["Against measurements on small molecules, ωB97M-V missed three of our five marks. Its reaction enthalpies are off by 7 kJ/mol on average (8%) in 27 cases with no transition metal, which passed, and by 20 (24%) in 14 with one, which missed. Its 16 rates of abstraction are off threefold on average, which passed. Its 12 other rates are off twentyfold, and their changes between like cases by 106%, which missed. The worst are its only two of transition metals: Ti(NMe2)4 with NH3 is ten million times too slow, for no known reason, and Fe(CO)4 with H2, which changes spin, 20,000 times too fast. Its 20 activation energies are off by 7 kJ/mol (42%), which missed. In that order CCSD(T), which lacks that Ti case, is off by 6%, 16%, elevenfold, eightfold and 21%. Four more cases have no calculated rate. Nearly all the rates are of silanes and germanes, and none is of Mo, W, Ru, Rh or Ir, nor of an exchange between centres, a silylation, an addition to an oxo or a transfer of O.", "In 47 random cases with a rate, most of them small, a separate search from other random starts gave one over ten times higher in 1 (2%), by 300,000 times, and over ten times lower in 2.", "DFT refines only the potential's lowest saddle for a stage, unless that fails. "], "molecules": {"In(CH3)3": {"spin": "singlet", "reacting_bonds": ["In–C 2.15 Å, order 1.03"], "charges_e": ["In +0.60"], "dipole_D": 0.01, "symmetry_number": 6}, "(CH3)2NNH2": {"spin": "singlet", "reacting_bonds": ["H–N 1.01 Å, order 0.99"], "dipole_D": 1.7, "symmetry_number": 1}, "In(CH3N(CH3)NH)(CH3)2": {"spin": "singlet", "reacting_bonds": ["In–N 2.03 Å, order 0.99"], "charges_e": ["In +0.60"], "dipole_D": 0.45, "symmetry_number": 1}, "CH4": {"spin": "singlet", "reacting_bonds": ["H–C 1.10 Å, order 1.00"], "dipole_D": 0.0, "symmetry_number": 12}}, "reaction_enthalpy_at_298_K_kJ_mol": {"ωB97M-V": -50.3, "PW6B95-D3(BJ)": -52.4, "PBE0-D3(BJ)": -48.8, "r²SCAN-D4": -55.9, "CCSD(T)": -56.8, "range": "8.0 kJ/mol, 15% of their mean size", "signs": "agree"}, "of_which_zero_point_kJ_mol": -3.2, "reaction_entropy_at_298_K_J_mol_K": -44.5, "ωB97M-V_reaction_free_energy_at_1_bar_kJ_mol": {"100 °C": -33.2, "200 °C": -28.1, "300 °C": -22.8, "400 °C": -17.4}, "paths": [{"whole_spin": "singlet", "tries": 128, "path": "The lowest found. A lower one may exist.", "stages": [{"saddle_between": "the reactants' complex and the products' complex, by descents on the potential, whose saddle is like this one", "imaginary_mode_cm-1": "1554i", "enthalpy_over_the_free_reactants_at_298_K_kJ_mol": {"ωB97M-V": 60.9, "PW6B95-D3(BJ)": 62.9, "PBE0-D3(BJ)": 51.0, "r²SCAN-D4": 40.4, "CCSD(T)": 51.8, "range": "22.5 kJ/mol, 42% of their mean size", "signs": "agree"}, "of_which_zero_point_kJ_mol": -7.6, "entropy_at_298_K_J_mol_K": -185.7, "parting": ["In–C 2.46 Å, order 0.49", "H–N 1.33 Å, order 0.39"], "forming": ["In–N 2.21 Å, order 0.45; summed over that group's 2 donor atoms, 0.47", "H–C 1.42 Å, order 0.51"], "charge_on_the_first_reactants_atoms_e": 0.04, "structure_Å": "In 0.00 0.00 0.00; C 0.01 -1.99 -0.78; H -0.84 -2.16 -1.46; H -0.05 -2.72 0.04; H 0.94 -2.19 -1.34; C -1.66 -0.07 1.81; H -1.96 -1.01 2.30; H -2.32 0.03 0.93; H -1.93 0.78 2.46; C -0.06 1.97 -0.83; H 0.68 2.09 -1.63; H 0.16 2.69 -0.03; H -1.05 2.18 -1.24; C 1.58 1.37 3.80; H 0.59 1.15 4.23; H 1.88 2.38 4.11; H 2.32 0.64 4.22; N 1.51 1.30 2.35; C 2.77 1.64 1.72; H 3.58 0.93 2.00; H 3.08 2.65 2.02; H 2.66 1.62 0.63; N 1.06 0.02 1.94; H -0.26 -0.08 2.05; H 1.68 -0.72 2.27"}], "lowest_complexes_found": [{"what": "the reactants' complex", "enthalpy_over_the_free_reactants_at_298_K_kJ_mol": {"ωB97M-V": -77.8, "PW6B95-D3(BJ)": -68.2, "PBE0-D3(BJ)": -71.2, "r²SCAN-D4": -75.8, "range": "9.6 kJ/mol, 13% of their mean size", "signs": "agree"}, "entropy_at_298_K_J_mol_K": -182.8, "parting": ["In–C 2.18 Å, order 1.02", "H–N 1.02 Å, order 0.98"], "forming": ["In–N 2.40 Å, order 0.22", "H–C 2.60 Å, order 0.03"], "charge_on_the_first_reactants_atoms_e": -0.24}]}], "rates": {"°C": [100, 200, 300, 400], "log10_rate_constant_cm3_per_molecule_and_s": {"ωB97M-V": [-23.9, -22.3, -21.1, -20.3], "PW6B95-D3(BJ)": [-24.1, -22.5, -21.3, -20.4], "PBE0-D3(BJ)": [-22.5, -21.2, -20.2, -19.5], "r²SCAN-D4": [-21.1, -20.0, -19.3, -18.7], "CCSD(T)": [-22.6, -21.3, -20.3, -19.6], "range": [3.0, 2.5, 2.0, 1.7]}, "ωB97M-V_log10_chance_per_collision": [-14.4, -12.8, -11.7, -10.9], "ωB97M-V_limited_at_300_°C_by": "a saddle", "ωB97M-V_tunnelling_factor_at_the_highest_saddle": [6.7, 2.9, 2.0, 1.7]}, "run_times": ["search over shapes, conformers and spins, with the learned potential OrbMol-v2, 4 runs (5 to 20 atoms): 9 to 48 s each on 4 vCPUs (AMD EPYC, Intel Xeon).", "ωB97X-D3(BJ) relaxations and vibrations, and single points in four functionals, in PySCF, 3 runs (5 to 13 atoms): 15 to 356 s each on 4 vCPUs (AMD EPYC).", "ωB97X-D3(BJ) relaxations and vibrations, and single points in four functionals, in PySCF (20 atoms): 1,287 s on 8 vCPUs (Intel Xeon).", "search for a reaction's path, with the learned potential OrbMol-v2, 2 runs (25 atoms): 714 to 912 s each on 16 vCPUs (AMD EPYC).", "ωB97X-D3(BJ) saddle search and vibrations, and single points in four functionals, in PySCF (25 atoms): 2,323 s on 8 vCPUs (AMD EPYC).", "ωB97X-D3(BJ) relaxation of a complex, its vibrations, and single points in four functionals, in PySCF (25 atoms): 1,855 s on 8 vCPUs (AMD EPYC).", "CCSD(T) in a triple-zeta basis, and MP2 in that and a quadruple-zeta one, in PySCF, 2 runs (20 to 25 atoms): 3,297 to 7,505 s each on 32 vCPUs (AMD EPYC).", "CCSD(T) in a triple-zeta basis, and MP2 in that and a quadruple-zeta one, in PySCF, 2 runs (12 to 13 atoms): 357 to 517 s each on 8 vCPUs (AMD EPYC).", "CCSD(T) in a triple-zeta basis, and MP2 in that and a quadruple-zeta one, in PySCF (5 atoms): 7 s on 4 vCPUs (AMD EPYC)."]}